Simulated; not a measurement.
{"series": "On chlorides, heavier halides and chlorinated surfaces, a metal atom takes 2 N₂H₄", "what_changes": "the surface", "about": "These values are gathered from the members' own records, and the series may have further members that aren't given here. A pair of members is compared in the methods that have both. The methods disagree on it if two put it in opposite orders, each by more than any stated margin, and it's otherwise too close to tell if one is within that margin. Signs are counted likewise. A percentage is null where the mean size is within the margin. Agreement between methods doesn't show that they're right.", "quantities": [{"quantity": "the energy to take up the last ligand, in eV"}, {"quantity": "the energy for the atom to leave with its ligands, in eV"}, {"quantity": "the energy of the whole removal from this site, in eV"}, {"quantity": "the energy of the whole removal from the bulk crystal, in eV", "methods_and_checks": ["A model of a step in thermal atomic layer etching. Materials and reagents are varied systematically, so this pair needn't be a known or workable etch. Each value is the energy of its equation's right side less the left, so a large positive one is a very unfavourable step. What isn't in square brackets is a gas. Each gas is the one written molecule, though some would condense or form dimers, as those of Al and Ga do strongly. Plane-wave PAW DFT, with no zero-point terms. Learned potentials proposed the structures, r²SCAN+rVV10 converged them, and any other method is a single point on those. RPBE has no dispersion term, so can put a state that dispersion binds, as it does a large adsorbed molecule, far too high. This sort of step hasn't been checked against measurements on surfaces. With two or more ligands on the atom, one search alone can miss a far lower form. "], "members": [{"member": "CoCl₂(10-14)", "note": "[Co's share of the crystal] + 2 N₂H₄ → CoCl₂(N₂H₄)₂. In r²SCAN+rVV10 another spin of CoCl₂(N₂H₄)₂ lies within 0.3 eV, which the other methods didn't calculate and may prefer. It doesn't depend on the face.", "r²SCAN+rVV10": -0.37, "HSE06-D3(BJ)": -0.15, "rev-vdW-DF2": -0.46, "RPBE": -0.96, "ωB97M-V": -0.12}, {"member": "CoCl₂(10-14) with one added CoCl₂ unit", "note": "[Co's share of the crystal] + 2 N₂H₄ → CoCl₂(N₂H₄)₂. In r²SCAN+rVV10 another spin of CoCl₂(N₂H₄)₂ lies within 0.3 eV, which the other methods didn't calculate and may prefer. It doesn't depend on the face.", "r²SCAN+rVV10": -0.37, "HSE06-D3(BJ)": -0.15, "rev-vdW-DF2": -0.46, "RPBE": -0.96, "ωB97M-V": -0.12}, {"member": "CuCl(110)", "note": "[Cu's share of the crystal] + 2 N₂H₄ → CuCl(N₂H₄)₂. It doesn't depend on the face. Its own record lists a doubt.", "r²SCAN+rVV10": -0.06, "HSE06-D3(BJ)": 0.23, "rev-vdW-DF2": -0.17, "RPBE": -0.42, "ωB97M-V": 0.01}, {"member": "CuCl₂(001)", "note": "[Cu's share of the crystal] + 2 N₂H₄ → CuCl₂(N₂H₄)₂. It doesn't depend on the face.", "r²SCAN+rVV10": -0.7, "rev-vdW-DF2": -0.71}, {"member": "LaCl₃(10-10)", "note": "[La's share of the crystal] + 2 N₂H₄ → LaCl₃(N₂H₄)₂. It doesn't depend on the face.", "r²SCAN+rVV10": 0.87, "HSE06-D3(BJ)": 1.15, "rev-vdW-DF2": 0.77, "RPBE": -0.15, "ωB97M-V": 1.16}, {"member": "MgCl₂(10-14)", "note": "[Mg's share of the crystal] + 2 N₂H₄ → MgCl₂(N₂H₄)₂. It doesn't depend on the face.", "r²SCAN+rVV10": -0.08, "HSE06-D3(BJ)": 0.12, "rev-vdW-DF2": -0.11, "RPBE": -0.43, "ωB97M-V": 0.03}, {"member": "MnCl₂(10-14)", "note": "[Mn's share of the crystal] + 2 N₂H₄ → MnCl₂(N₂H₄)₂. It doesn't depend on the face.", "r²SCAN+rVV10": -0.09, "HSE06-D3(BJ)": 0.14, "rev-vdW-DF2": -0.24, "RPBE": -0.62, "ωB97M-V": 0.09}, {"member": "NiCl₂(10-14)", "note": "[Ni's share of the crystal] + 2 N₂H₄ → NiCl₂(N₂H₄)₂. In r²SCAN+rVV10 another spin of NiCl₂(N₂H₄)₂ lies within 0.3 eV, which the other methods didn't calculate and may prefer. The Ni ion's spin changes, on which methods differ much. It doesn't depend on the face.", "r²SCAN+rVV10": -0.29, "HSE06-D3(BJ)": 0.08, "rev-vdW-DF2": -0.96, "RPBE": -1.18, "ωB97M-V": 0.09}, {"member": "α-PdCl₂(110)", "note": "[Pd's share of the crystal] + 2 N₂H₄ → PdCl₂(N₂H₄)₂. It doesn't depend on the face.", "r²SCAN+rVV10": -1.22, "HSE06-D3(BJ)": -0.94, "rev-vdW-DF2": -1.24, "RPBE": -1.64}, {"member": "δ-ZnCl₂(100)", "note": "[Zn's share of the crystal] + 2 N₂H₄ → ZnCl₂(N₂H₄)₂. It doesn't depend on the face.", "r²SCAN+rVV10": -0.55, "HSE06-D3(BJ)": -0.38, "rev-vdW-DF2": -0.54, "RPBE": -0.79, "ωB97M-V": -0.46}]}]}